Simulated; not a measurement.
{"series": "Wet etching of Si(OH)₃–OSiH₃ by HF", "what_changes": "the number of explicit waters", "about": "These values are gathered from the members' own records, and the series may have further members that aren't given here. A pair of members is compared in the methods that have both. The methods disagree on it if two put it in opposite orders, each by more than any stated margin, and it's otherwise too close to tell if one is within that margin. Signs are counted likewise. A percentage is null where the mean size is within the margin. Agreement between methods doesn't show that they're right.", "quantities": [{"quantity": "the free-energy barrier at 25 °C, in kJ/mol, as the largest rise from the separate reactants, their complex or an intermediate", "methods_and_checks": ["Each cluster is a free molecule, whose name gives the bond that breaks after a dash, or as atoms 1 and 2 of its SMILES, and one step's rate isn't a film's etch rate. The functionals' values are def2-TZVPD single points by PySCF 2.15.1, in SMD water unless another continuum is named, on B3LYP-D4's structures, which a learned potential proposed, and with B3LYP-D4's vibrations. Any CCSD(T) is Psi4 1.11's DLPNO, with MP2's correction to the basis limit and ωB97M-V's solvation. The separate reactants are the cluster alone, and the etchant with its waters, each at 1 mol/L but for water, which is pure. Every method's barrier is along the path whose top is the lowest found by ωB97M-V, though it may start from a minimum beside that path, and every method's highest free energy is on that same path, which needn't be the lowest by the other methods. These calculations missed their check against measurements. ωB97M-V's barriers are 13 kJ/mol (17%) off on average for molecules in water, and order 49 of 53 clearly different pairs rightly, but its differences are about as far off as the measured ones are large. Against films' etch rates it's 27 kJ/mol (30%) off for Si, Ge and their compounds, and 44 (54%) too low for metals' oxides. It orders only 24 of 35 clear pairs of films rightly, and wrongly makes nitride faster than silica in dilute HF, and Ge slower than Si in H₂O₂."], "members": [{"member": "no further water molecules", "note": "Associative.", "ωB97M-V": 96.0, "PBE0-D3(BJ)": 97.9, "r²SCAN-D4": 89.9, "LC-ωPBE-D3(BJ)": 97.9, "CCSD(T)": 107.4, "ωB97M-V in C-PCM": 101.2}, {"member": "1 further water molecule", "note": "Associative.", "ωB97M-V": 73.0, "PBE0-D3(BJ)": 76.4, "r²SCAN-D4": 65.0, "LC-ωPBE-D3(BJ)": 78.0, "CCSD(T)": 82.2, "ωB97M-V in C-PCM": 80.8}, {"member": "2 further water molecules", "note": "Associative.", "ωB97M-V": 62.0, "PBE0-D3(BJ)": 63.3, "r²SCAN-D4": 52.0, "LC-ωPBE-D3(BJ)": 67.0, "CCSD(T)": 72.3, "ωB97M-V in C-PCM": 72.8}, {"member": "3 further water molecules", "note": "Associative.", "ωB97M-V": 56.7, "PBE0-D3(BJ)": 58.3, "r²SCAN-D4": 49.1, "LC-ωPBE-D3(BJ)": 59.0, "CCSD(T)": 66.8, "ωB97M-V in C-PCM": 67.5}, {"member": "4 further water molecules", "note": "Associative.", "ωB97M-V": 58.1, "PBE0-D3(BJ)": 56.9, "r²SCAN-D4": 48.5, "LC-ωPBE-D3(BJ)": 60.3, "ωB97M-V in C-PCM": 69.6}, {"member": "6 further water molecules", "note": "Associative.", "ωB97M-V": 56.1, "PBE0-D3(BJ)": 59.6, "r²SCAN-D4": 47.7, "LC-ωPBE-D3(BJ)": 63.4, "ωB97M-V in C-PCM": 67.7}], "agreement": {"margin": 4.0, "all methods": {"on_each_member's_sign": {"agree": 6, "disagree": 0}, "on_each_pair's_order": {"agree": 9, "disagree": 0, "too_close_to_tell": 6}}, "PBE0-D3(BJ) against ωB97M-V": {"on_each_member's_sign": {"agree": 6, "disagree": 0}, "on_each_pair's_order": {"agree": 10, "disagree": 0, "too_close_to_tell": 5}, "mean_difference": 1.75, "mean_absolute_difference_as_percent_of_the_mean_size": 3.2, "mean_absolute_difference_in_changes_between_members_as_percent_of_their_mean_size": 11.9}, "r²SCAN-D4 against ωB97M-V": {"on_each_member's_sign": {"agree": 6, "disagree": 0}, "on_each_pair's_order": {"agree": 10, "disagree": 0, "too_close_to_tell": 5}, "mean_difference": -8.28, "mean_absolute_difference_as_percent_of_the_mean_size": 12.4, "mean_absolute_difference_in_changes_between_members_as_percent_of_their_mean_size": 10.3}, "LC-ωPBE-D3(BJ) against ωB97M-V": {"on_each_member's_sign": {"agree": 6, "disagree": 0}, "on_each_pair's_order": {"agree": 10, "disagree": 0, "too_close_to_tell": 5}, "mean_difference": 3.95, "mean_absolute_difference_as_percent_of_the_mean_size": 5.9, "mean_absolute_difference_in_changes_between_members_as_percent_of_their_mean_size": 15.1}, "ωB97M-V in C-PCM against ωB97M-V": {"on_each_member's_sign": {"agree": 6, "disagree": 0}, "on_each_pair's_order": {"agree": 11, "disagree": 0, "too_close_to_tell": 4}, "mean_difference": 9.62, "mean_absolute_difference_as_percent_of_the_mean_size": 14.4, "mean_absolute_difference_in_changes_between_members_as_percent_of_their_mean_size": 17.1}, "CCSD(T) against ωB97M-V": {"on_each_member's_sign": {"agree": 4, "disagree": 0}, "on_each_pair's_order": {"agree": 6, "disagree": 0}, "mean_difference": 10.2, "mean_absolute_difference_as_percent_of_the_mean_size": 14.3, "mean_absolute_difference_in_changes_between_members_as_percent_of_their_mean_size": 5.3}}}, {"quantity": "the path's highest free energy above the separate reactants at 25 °C, in kJ/mol", "methods_and_checks": ["Each cluster is a free molecule, whose name gives the bond that breaks after a dash, or as atoms 1 and 2 of its SMILES, and one step's rate isn't a film's etch rate. The functionals' values are def2-TZVPD single points by PySCF 2.15.1, in SMD water unless another continuum is named, on B3LYP-D4's structures, which a learned potential proposed, and with B3LYP-D4's vibrations. Any CCSD(T) is Psi4 1.11's DLPNO, with MP2's correction to the basis limit and ωB97M-V's solvation. The separate reactants are the cluster alone, and the etchant with its waters, each at 1 mol/L but for water, which is pure. Every method's barrier is along the path whose top is the lowest found by ωB97M-V, though it may start from a minimum beside that path, and every method's highest free energy is on that same path, which needn't be the lowest by the other methods. These calculations missed their check against measurements. ωB97M-V's barriers are 13 kJ/mol (17%) off on average for molecules in water, and order 49 of 53 clearly different pairs rightly, but its differences are about as far off as the measured ones are large. Against films' etch rates it's 27 kJ/mol (30%) off for Si, Ge and their compounds, and 44 (54%) too low for metals' oxides. It orders only 24 of 35 clear pairs of films rightly, and wrongly makes nitride faster than silica in dilute HF, and Ge slower than Si in H₂O₂."], "members": [{"member": "no further water molecules", "ωB97M-V": 96.0, "PBE0-D3(BJ)": 97.9, "r²SCAN-D4": 89.9, "LC-ωPBE-D3(BJ)": 97.9, "CCSD(T)": 107.4, "ωB97M-V in C-PCM": 101.2}, {"member": "1 further water molecule", "ωB97M-V": 73.0, "PBE0-D3(BJ)": 76.4, "r²SCAN-D4": 65.0, "LC-ωPBE-D3(BJ)": 78.0, "CCSD(T)": 82.2, "ωB97M-V in C-PCM": 80.8}, {"member": "2 further water molecules", "ωB97M-V": 62.0, "PBE0-D3(BJ)": 63.3, "r²SCAN-D4": 52.0, "LC-ωPBE-D3(BJ)": 67.0, "CCSD(T)": 72.3, "ωB97M-V in C-PCM": 72.8}, {"member": "3 further water molecules", "ωB97M-V": 56.7, "PBE0-D3(BJ)": 58.3, "r²SCAN-D4": 49.1, "LC-ωPBE-D3(BJ)": 59.0, "CCSD(T)": 66.8, "ωB97M-V in C-PCM": 67.5}, {"member": "4 further water molecules", "ωB97M-V": 58.1, "PBE0-D3(BJ)": 56.9, "r²SCAN-D4": 48.5, "LC-ωPBE-D3(BJ)": 60.3, "ωB97M-V in C-PCM": 69.6}, {"member": "6 further water molecules", "ωB97M-V": 56.1, "PBE0-D3(BJ)": 59.6, "r²SCAN-D4": 47.7, "LC-ωPBE-D3(BJ)": 63.4, "ωB97M-V in C-PCM": 67.7}], "agreement": {"margin": 4.0, "all methods": {"on_each_member's_sign": {"agree": 6, "disagree": 0}, "on_each_pair's_order": {"agree": 9, "disagree": 0, "too_close_to_tell": 6}}, "PBE0-D3(BJ) against ωB97M-V": {"on_each_member's_sign": {"agree": 6, "disagree": 0}, "on_each_pair's_order": {"agree": 10, "disagree": 0, "too_close_to_tell": 5}, "mean_difference": 1.75, "mean_absolute_difference_as_percent_of_the_mean_size": 3.2, "mean_absolute_difference_in_changes_between_members_as_percent_of_their_mean_size": 11.9}, "r²SCAN-D4 against ωB97M-V": {"on_each_member's_sign": {"agree": 6, "disagree": 0}, "on_each_pair's_order": {"agree": 10, "disagree": 0, "too_close_to_tell": 5}, "mean_difference": -8.28, "mean_absolute_difference_as_percent_of_the_mean_size": 12.4, "mean_absolute_difference_in_changes_between_members_as_percent_of_their_mean_size": 10.3}, "LC-ωPBE-D3(BJ) against ωB97M-V": {"on_each_member's_sign": {"agree": 6, "disagree": 0}, "on_each_pair's_order": {"agree": 10, "disagree": 0, "too_close_to_tell": 5}, "mean_difference": 3.95, "mean_absolute_difference_as_percent_of_the_mean_size": 5.9, "mean_absolute_difference_in_changes_between_members_as_percent_of_their_mean_size": 15.1}, "ωB97M-V in C-PCM against ωB97M-V": {"on_each_member's_sign": {"agree": 6, "disagree": 0}, "on_each_pair's_order": {"agree": 11, "disagree": 0, "too_close_to_tell": 4}, "mean_difference": 9.62, "mean_absolute_difference_as_percent_of_the_mean_size": 14.4, "mean_absolute_difference_in_changes_between_members_as_percent_of_their_mean_size": 17.1}, "CCSD(T) against ωB97M-V": {"on_each_member's_sign": {"agree": 4, "disagree": 0}, "on_each_pair's_order": {"agree": 6, "disagree": 0}, "mean_difference": 10.2, "mean_absolute_difference_as_percent_of_the_mean_size": 14.3, "mean_absolute_difference_in_changes_between_members_as_percent_of_their_mean_size": 5.3}}}]}